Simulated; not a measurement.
{"formula": "Gd2Ir2Cu", "space_group": "Immm", "property": "Bader charges", "method": {"name": "r²SCAN, with Bader's analysis of the density", "program": "our DFT code", "known_error": "In our tests on over 100 crystals, our DFT code's and VASP's mean charges of an element differed by 0.01 e in the median, and by about 0.3 e at most, in perchlorates, where our DFT code's match a calculation with all the electrons."}, "notes": ["A Bader charge is not an oxidation state: in a salt it's usually smaller, and in an alloy it also counts how the atoms share the space.", "Our own script averages the atoms' charges, and gives any maximum of the density on a bond between two like atoms of a non-metal or metalloid to those atoms.", "Electrons between the atoms, as in an electride, count as an atom's unless the density has a maximum there.", "The values leave out spin–orbit coupling.", "The remaining notes are on the crystal's structure and ground state.", "r²SCAN can choose the wrong magnetic order in a metal."], "values": {"mean_charges_e": {"Gd": 1.51, "Ir": -1.43, "Cu": -0.16}, "mean_basin_volumes_Å3": {"Gd": 17.1, "Ir": 24.4, "Cu": 15.7}}, "structure": {"cell": {"a": 4.199, "b": 5.697, "c": 8.258}, "sites": [["Gd", "4i", 0, 0, 0.2969], ["Ir", "4g", 0, 0.2654, 0], ["Cu", "2b", 0, 0.5, 0.5]], "relaxed_in": "r²SCAN", "starting_structure": "a guess, made by putting other elements into another crystal's structure, and relaxing or resizing it with learned potentials"}, "ground_state": {"method": "r²SCAN", "program": "our DFT code", "energy_above_hull_meV_per_atom": 0, "magnetic_order": "ferromagnetic"}, "run_times": {"this_property": ["Our DFT code, r²SCAN single point with Bader charges (5 atoms, 1,152 k-points, spin-polarised): 2.5 min on 4 vCPUs (Intel Xeon)."]}}